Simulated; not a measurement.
{"material": "I4/mmm TiAl₃(112) on R3c LiNbO₃(11-20)", "family": "metals on semiconductors and insulators", "design": {"substrate": "LiNbO3", "film": "TiAl3", "fit": 1}, "method": "One abrupt interface between two stoichiometric slabs in vacuum, at 0 K, with the film strained to the substrate. Indices are on the axes of each space group's standard setting. Each crystal was relaxed beforehand in r²SCAN+rVV10 in VASP. The learned potential PET-MAD ranked its faces and endings, and with D3 chose the arrangement, and but for magnetic metals and some other magnets set the film's thinning and inner displacements and each slab's far face, which DFT holds as they are. r²SCAN+rVV10 in our DFT code (PAW, 480 eV, dipole correction) relaxed up to 6 Å on each side of the interface, and the same atoms of each slab alone, for up to three pairs of endings. The values are those of the pair with the highest work of separation less the cost of its two cuts, which is the potential's less what the bare slabs gain in DFT. Band edges are those of the unstrained bulk crystals in HSE06, plus any spin–orbit shift from r²SCAN in VASP, lined up by the atoms' potentials in each slab's middle, and followed to the interface along any field there.", "check_against_measurements": {"summary": "The barriers were compared with published measurements on 249 pairs, whatever face was measured and with a pair's two barriers related by its measured gap, and were 0.45 eV off for electrons and 0.53 for holes (root mean square), with the largest misses on wide gaps. Their differences between two substrates under one metal beat predicting none, though for electrons only narrowly without the gaps of over 5 eV, but those between two metals on one substrate didn't: they were 0.44 eV off against 0.38, though 70% of those measured at 0.2 eV or more had the right sign. The works were compared with those of 62 pairs, mostly from liquid drops on ceramics or glass and then raised by 28% (the median by which the solid metals' calculated surface energies exceed their liquids' measured surface tensions), and were 0.76 J/m² too high on average, most of all on nitrides, SiC and diamond, and their differences were worse than predicting none (1.04 against 0.54 J/m²). The dipole is unchecked. Where two metals' barriers were calculated to differ by 0.65 eV or more, the measured difference was typically a third of that, so a ranking of metals is the calculation's, and may not hold in real contacts. The 25 electron barriers that were calculated at 0.6 eV or less, with 1.5 eV or more for holes, were 0.5 eV too low on average. About a fifth of the library was added after this comparison: most of its magnets, ordered alloys and semimetals, every crystal of over 24 atoms, and those with Pr, Nd or a noble gas. Eleven electron barriers with those metals, seven of them Cr's, were then 0.77 eV off, or 0.43 without Cr on BN, which was 2.2 eV too low. Three more were stopped unfinished.", "properties": {"electron barrier": {"bar": "missed, with an error in a change of substrate of 0.63 eV, against a bar of 0.40 and 1.31 for predicting no change", "least_change_taken_as_resolved": "0.65 eV"}, "hole barrier": {"bar": "missed, with an error in a change of substrate of 0.80 eV, against a bar of 0.40 and 1.71 for predicting no change", "least_change_taken_as_resolved": "0.8 eV"}}, "failed": {"a barrier's change between two metals on one substrate": "an error of 0.44 eV, against a bar of 0.40 and 0.38 for predicting no change", "work of separation": "an error in a change of 1.04 J/m², against a bar of 0.45 and 0.54 for predicting no change"}}, "known_limit": "Against measurements of liquid metals on crystals with a gap, this method's works of separation did worse than predicting no change. They are those of ideal, clean faces, and can be many times the measured ones, above all on diamond, SiC and nitrides. Our DFT code often warns that a k-mesh, which is shifted off Γ, lacks the crystal's symmetry. For 107 bulk crystals with that warning, the HSE06 gaps were within 0.1 eV of VASP's. Its effect on the slabs is untested.", "warnings": ["Nothing tests how far the two crystals would react in time, or whether this interface could be grown. Other faces, endings or oxygen contents can give very different values."], "substrate": {"formula": "LiNbO3", "space_group": "R3c", "lattice_lengths_A": [5.112, 5.112, 13.817], "face": "(11-20)", "cells_in_the_ending": 1, "outer_planes_before_relaxing": "O₂, O at 0.3 Å, Li₂Nb₂ at 1.0 Å, O₂ at 1.8 Å", "on_the_relaxed_bare_face": "each element's outermost atom lies at a depth of 0.0 Å for O, 0.7 Å for Li and 1.1 Å for Nb", "hse06_gap_eV": 5.04, "r2scan_rvv10_gap_without_spin_orbit_coupling_eV": 4.02, "spin_orbit_coupling_included": true, "bare_ionisation_energy_eV": 8.74, "bare_electron_affinity_eV": 3.7}, "film": {"formula": "TiAl3", "space_group": "I4/mmm", "lattice_lengths_A": [3.816, 3.816, 8.548], "face": "(112)", "cells_in_the_ending": 1, "outer_planes_before_relaxing": "TiAl₃, TiAl₃ at 2.3 Å", "on_the_relaxed_bare_face": "each element's outermost atom lies at a depth of 0.0 Å for Al and 0.2 Å for Ti", "note": "The lattice lengths are the unstrained crystal's, and the bare levels the strained film's.", "bare_work_function_eV": 4.23}, "fit": "3 cells of TiAl₃(112) on 2 of LiNbO₃(11-20), with [1-10] along [1-10-1], in 81.6 Å² and 232 atoms; the film is strained by +4.8% and −4.9% in the plane and +0.2% along its normal", "values": {"electron_barrier_eV": 0.73, "hole_barrier_eV": 4.3, "work_of_separation_J_per_m2": 1.68, "shortest_distance_across_A": 1.8, "interface_dipole_eV": -0.21}, "standard_errors": {"work_of_separation_J_per_m2": 0.08, "electron_barrier_eV": 0.09, "hole_barrier_eV": 0.09, "interface_dipole_eV": 0.12, "shortest_distance_across_A": 0.01}, "definitions": {"electron_barrier_eV": "The substrate's conduction edge less the Fermi level.", "hole_barrier_eV": "The Fermi level less the substrate's valence edge.", "work_of_separation_J_per_m2": "The energy to part the interface into two relaxed slabs, with the film still strained.", "shortest_distance_across_A": "The shortest distance between an atom of the substrate and one of the film.", "interface_dipole_eV": "How far joining raises the film's levels against the substrate's, from where a common vacuum level puts them.", "standard_errors": "Rough allowances for tied endings, a field in a slab, charge in r²SCAN's bands or a semimetal's gap on the k-mesh. They aren't statistical, and leave out the method's own error."}, "search": ["the learned potential PET-MAD, with D3's dispersion, relaxed 32 placings of 2 pairs of endings, and has a work of separation of 1.88 J/m² for this one", "LiNbO₃ ends, before relaxing and in one cell of its face, in O₂, O at 0.3 Å, Li₂Nb₂ at 1.0 Å, O₂ at 1.8 Å", "TiAl₃ ends, before relaxing and in one cell of its face, in TiAl₃, TiAl₃ at 2.3 Å"], "other_endings": ["in the same DFT with LiNbO₃ ending in O, O at 0.7 Å, O at 1.0 Å, Li₂Nb₂ at 1.7 Å (the cut goes through a plane of O₃, and leaves it partly filled, with O), which ranks 0.02 J/m² behind: electron barrier 0.56 eV, hole barrier 4.48 eV, dipole −0.44 eV and work of separation 1.53 J/m², with a bare ionisation energy of 9.15 eV for LiNbO₃ and Al–O nearest across (its joined cell's furthest atom, of O, moved 2.35 Å; less sure, for a rearranged joined cell and the start of a reaction or of mixing)", "another pair of endings ties with the first, in this ranking or in the potential's alone, so its values could have come first"], "bonding": "shortest distance across 1.80 Å (Al–O, the film's atom first); contacts within 1.17 times their covalent radii and 0.7 Å of both atoms' shortest: Al–O 8.6 per nm² at 1.80–1.89 Å, Ti–O 8.6 per nm² at 2.09–2.36 Å, Ti–Nb 3.7 per nm² at 2.64–2.77 Å, Al–Nb 3.7 per nm² at 2.78–2.91 Å", "structure": {"cell_A": [[5.47, 0.0, 0.0], [1.385, 14.911, 0.0], [0.0, 0.0, 46.08]], "symbols": "O O O Li Li Nb Nb O O O O O O Li Li Nb Nb O O O O O O Li Li Nb Nb O O O O O O Li Li Nb Nb O O O O O O Li Li Nb Nb O O O O O O Li Li Nb Nb O O O O O O Li Li Nb Nb O O O O O O Li Li Nb Nb O O O O O O Li Li Nb Nb O O O O O O Li Li Nb Nb O O O O O O Li Li Nb Nb O O O O O O Li Li Nb Nb O O O O O O Li Li Nb Nb O O O O O O Li Li Nb Nb O O O O O O Li Li Nb Nb O O O O O O Li Li Nb Nb O O O Ti Al Al Al Ti Al Al Al Ti Al Al Al Ti Al Al Al Ti Al Al Al Ti Al Al Al Ti Al Al Al Ti Al Al Al Ti Al Al Al Ti Al Al Al Ti Al Al Al Ti Al Al Al Ti Al Al Al Ti Al Al Al Ti Al Al Al Ti Al Al Al Ti Al Al Al Ti Al Al Al", "substrate_atoms": 160, "positions_from_the_learned_potential_A": [[4.74, 6.53, 6.65], [2.47, 2.19, 6.77], [0.58, 4.11, 6.88], [3.53, 3.79, 7.41], [2.83, 0.3, 7.39], [0.92, 2.32, 7.69], [0.65, 5.93, 7.56], [0.73, 0.36, 7.72], [2.71, 5.44, 8.41], [4.52, 2.68, 8.62], [1.71, 2.8, 9.31], [5.45, 5.62, 9.26], [3.28, 0.34, 9.44], [6.73, 14.82, 10.28], [5.73, 3.83, 10.21], [3.5, 5.82, 10.05], [3.4, 2.08, 10.13], [3.7, 4.1, 10.79], [5.14, 1.73, 11.06], [2.12, 6.5, 11.1], [4.9, 6.46, 11.7], [2.43, 1.81, 11.78], [0.98, 4.07, 12.03], [3.08, 3.73, 12.7], [2.74, 0.0, 12.7], [0.55, 2.1, 12.7], [0.89, 5.83, 12.7], [0.64, 0.35, 13.36], [2.79, 5.52, 13.6], [4.56, 2.76, 13.69], [1.82, 2.76, 14.26], [5.53, 5.52, 14.35], [3.37, 0.35, 14.59], [0.0, 0.0, 15.25], [0.35, 3.73, 15.25], [3.63, 5.83, 15.25], [3.28, 2.1, 15.25], [3.72, 4.07, 15.92], [5.18, 1.79, 16.16], [2.17, 6.49, 16.24], [4.91, 6.49, 16.82], [2.44, 1.79, 16.91], [0.98, 4.07, 17.15], [3.08, 3.73, 17.81], [2.74, 0.0, 17.81], [0.55, 2.1, 17.81], [0.89, 5.83, 17.81], [0.64, 0.35, 18.47], [2.79, 5.52, 18.71], [4.56, 2.76, 18.8], [1.82, 2.76, 19.38], [5.53, 5.52, 19.46], [3.37, 0.35, 19.7], [0.0, 0.0, 20.37], [0.35, 3.73, 20.37], [3.63, 5.83, 20.37], [3.28, 2.1, 20.37], [3.72, 4.07, 21.03], [5.17, 1.79, 21.32], [2.17, 6.53, 21.37], [4.89, 6.49, 21.98], [2.48, 1.81, 22.09], [0.98, 4.08, 22.28], [3.16, 3.63, 22.87], [4.03, 14.85, 22.87], [0.6, 2.12, 22.91], [0.96, 5.88, 22.82], [0.62, 0.39, 23.63], [2.86, 5.33, 23.78], [4.69, 2.81, 24.06], [1.89, 2.73, 24.61], [5.74, 5.62, 24.61], [3.53, 0.44, 25.49], [0.09, 0.0, 25.41], [0.65, 3.93, 25.34], [3.86, 5.82, 25.25], [3.4, 2.36, 25.59], [4.48, 4.15, 26.38], [5.17, 1.66, 26.96], [2.38, 5.7, 26.53], [5.44, 13.99, 6.65], [3.16, 9.64, 6.77], [1.27, 11.57, 6.88], [4.22, 11.25, 7.41], [3.52, 7.76, 7.39], [1.61, 9.78, 7.69], [1.35, 13.38, 7.56], [1.42, 7.82, 7.72], [3.4, 12.89, 8.41], [5.21, 10.14, 8.62], [2.4, 10.25, 9.31], [6.15, 13.07, 9.26], [3.97, 7.8, 9.44], [6.03, 7.36, 10.28], [6.42, 11.28, 10.21], [4.19, 13.27, 10.05], [4.09, 9.54, 10.13], [4.4, 11.56, 10.79], [5.84, 9.19, 11.06], [2.81, 13.96, 11.1], [5.59, 13.92, 11.7], [3.12, 9.27, 11.78], [1.67, 11.53, 12.03], [3.78, 11.19, 12.7], [3.43, 7.46, 12.7], [1.24, 9.56, 12.7], [1.59, 13.29, 12.7], [1.33, 7.8, 13.36], [3.48, 12.97, 13.6], [5.25, 10.21, 13.69], [2.52, 10.21, 14.26], [6.22, 12.97, 14.35], [4.06, 7.8, 14.59], [0.7, 7.46, 15.25], [1.04, 11.19, 15.25], [4.32, 13.29, 15.25], [3.98, 9.56, 15.25], [4.41, 11.53, 15.92], [5.87, 9.25, 16.16], [2.86, 13.94, 16.24], [5.6, 13.94, 16.82], [3.14, 9.25, 16.91], [1.67, 11.53, 17.15], [3.78, 11.19, 17.81], [3.43, 7.46, 17.81], [1.24, 9.56, 17.81], [1.59, 13.29, 17.81], [1.33, 7.8, 18.47], [3.48, 12.97, 18.71], [5.25, 10.21, 18.8], [2.52, 10.21, 19.38], [6.22, 12.97, 19.46], [4.06, 7.8, 19.7], [0.7, 7.46, 20.37], [1.04, 11.19, 20.37], [4.32, 13.29, 20.37], [3.98, 9.56, 20.37], [4.41, 11.53, 21.03], [5.87, 9.22, 21.24], [2.86, 13.93, 21.43], [5.58, 13.94, 22.01], [3.13, 9.3, 22.05], [1.65, 11.53, 22.38], [3.74, 11.15, 22.9], [3.42, 7.58, 22.87], [1.19, 9.56, 22.9], [1.61, 13.33, 22.96], [1.43, 7.78, 23.56], [3.41, 13.15, 24.03], [5.13, 10.02, 23.89], [2.28, 10.18, 24.59], [6.19, 13.07, 24.7], [4.07, 7.67, 24.82], [6.12, 7.67, 25.27], [6.23, 11.11, 25.27], [4.44, 13.33, 25.64], [3.77, 9.54, 25.52], [4.36, 11.39, 25.93], [5.61, 9.29, 26.59], [2.95, 14.38, 26.78], [1.54, 13.45, 39.34], [4.26, 13.31, 39.43], [5.49, 10.94, 39.38], [2.67, 10.87, 39.38], [4.52, 14.85, 37.11], [1.78, 14.86, 37.08], [2.91, 12.34, 37.13], [5.64, 12.38, 37.1], [1.5, 11.31, 34.83], [4.23, 11.31, 34.83], [5.84, 13.78, 34.84], [3.1, 13.8, 34.82], [4.37, 12.72, 32.54], [1.63, 12.72, 32.54], [1.85, 0.29, 32.55], [4.58, 0.31, 32.54], [1.79, 14.14, 30.28], [4.54, 14.15, 30.27], [5.69, 11.64, 30.3], [2.95, 11.65, 30.34], [4.36, 10.68, 27.93], [1.66, 10.65, 28.02], [3.12, 13.07, 28.18], [5.89, 13.07, 28.12], [0.61, 3.5, 39.34], [3.33, 3.37, 39.43], [4.57, 1.0, 39.38], [1.75, 0.93, 39.38], [3.6, 4.91, 37.11], [0.85, 4.92, 37.08], [1.98, 2.4, 37.13], [4.71, 2.44, 37.1], [0.58, 1.37, 34.83], [3.31, 1.37, 34.83], [4.92, 3.84, 34.84], [2.18, 3.86, 34.82], [3.44, 2.78, 32.54], [0.71, 2.78, 32.54], [2.31, 5.26, 32.55], [5.04, 5.28, 32.54], [0.9, 4.2, 30.14], [3.63, 4.18, 30.29], [4.72, 1.7, 30.27], [1.98, 1.69, 30.26], [3.4, 0.55, 27.76], [0.72, 0.61, 28.0], [2.29, 3.05, 28.1], [5.04, 3.22, 27.99], [1.08, 8.48, 39.34], [3.79, 8.34, 39.43], [5.03, 5.97, 39.38], [2.21, 5.9, 39.38], [4.06, 9.88, 37.11], [1.31, 9.89, 37.08], [2.45, 7.37, 37.13], [5.17, 7.41, 37.1], [1.04, 6.34, 34.83], [3.77, 6.34, 34.83], [5.38, 8.81, 34.84], [2.64, 8.83, 34.82], [3.9, 7.75, 32.54], [1.17, 7.75, 32.54], [2.77, 10.23, 32.55], [5.5, 10.25, 32.54], [1.37, 9.19, 30.29], [4.12, 9.17, 30.26], [5.24, 6.68, 30.32], [2.5, 6.71, 30.24], [3.89, 5.6, 28.1], [1.18, 5.8, 27.9], [2.81, 8.23, 28.05], [5.48, 8.13, 28.01]], "relaxed_positions_A": [[4.74, 6.53, 6.65], [2.47, 2.19, 6.77], [0.58, 4.11, 6.88], [3.53, 3.79, 7.41], [2.83, 0.3, 7.39], [0.92, 2.32, 7.69], [0.65, 5.93, 7.56], [0.73, 0.36, 7.72], [2.71, 5.44, 8.41], [4.52, 2.68, 8.62], [1.71, 2.8, 9.31], [5.45, 5.62, 9.26], [3.28, 0.34, 9.44], [6.73, 14.82, 10.28], [5.73, 3.83, 10.21], [3.5, 5.82, 10.05], [3.4, 2.08, 10.13], [3.7, 4.1, 10.79], [5.14, 1.73, 11.06], [2.12, 6.5, 11.1], [4.9, 6.46, 11.7], [2.43, 1.81, 11.78], [0.98, 4.07, 12.03], [3.08, 3.73, 12.7], [2.74, 0.0, 12.7], [0.55, 2.1, 12.7], [0.89, 5.83, 12.7], [0.64, 0.35, 13.36], [2.79, 5.52, 13.6], [4.56, 2.76, 13.69], [1.82, 2.76, 14.26], [5.53, 5.52, 14.35], [3.37, 0.35, 14.59], [0.0, 0.0, 15.25], [0.35, 3.73, 15.25], [3.63, 5.83, 15.25], [3.28, 2.1, 15.25], [3.72, 4.07, 15.92], [5.18, 1.79, 16.16], [2.17, 6.49, 16.24], [4.91, 6.49, 16.82], [2.44, 1.79, 16.91], [0.98, 4.07, 17.15], [3.08, 3.73, 17.81], [2.74, 0.0, 17.81], [0.55, 2.1, 17.81], [0.89, 5.83, 17.81], [0.64, 0.35, 18.47], [2.79, 5.52, 18.71], [4.56, 2.76, 18.8], [1.82, 2.76, 19.38], [5.53, 5.52, 19.46], [3.37, 0.35, 19.7], [0.0, 0.0, 20.37], [0.35, 3.73, 20.37], [3.63, 5.83, 20.37], [3.28, 2.1, 20.37], [3.72, 4.07, 21.03], [5.17, 1.8, 21.29], [2.17, 6.51, 21.35], [4.9, 6.47, 21.92], [2.45, 1.79, 22.04], [0.97, 4.07, 22.27], [3.1, 3.71, 22.92], [4.07, 14.88, 22.91], [0.54, 2.15, 22.94], [0.97, 5.86, 22.89], [0.58, 0.37, 23.6], [2.7, 5.4, 23.9], [4.56, 2.72, 23.98], [1.8, 2.72, 24.61], [5.57, 5.66, 24.57], [3.43, 0.41, 25.42], [0.03, 0.07, 25.4], [0.9, 4.22, 25.47], [3.77, 5.99, 25.42], [3.33, 2.39, 25.61], [4.5, 4.11, 26.37], [5.14, 1.56, 26.92], [2.19, 5.34, 26.54], [5.44, 13.99, 6.65], [3.16, 9.64, 6.77], [1.27, 11.57, 6.88], [4.22, 11.25, 7.41], [3.52, 7.76, 7.39], [1.61, 9.78, 7.69], [1.35, 13.38, 7.56], [1.42, 7.82, 7.72], [3.4, 12.89, 8.41], [5.21, 10.14, 8.62], [2.4, 10.25, 9.31], [6.15, 13.07, 9.26], [3.97, 7.8, 9.44], [6.03, 7.36, 10.28], [6.42, 11.28, 10.21], [4.19, 13.27, 10.05], [4.09, 9.54, 10.13], [4.4, 11.56, 10.79], [5.84, 9.19, 11.06], [2.81, 13.96, 11.1], [5.59, 13.92, 11.7], [3.12, 9.27, 11.78], [1.67, 11.53, 12.03], [3.78, 11.19, 12.7], [3.43, 7.46, 12.7], [1.24, 9.56, 12.7], [1.59, 13.29, 12.7], [1.33, 7.8, 13.36], [3.48, 12.97, 13.6], [5.25, 10.21, 13.69], [2.52, 10.21, 14.26], [6.22, 12.97, 14.35], [4.06, 7.8, 14.59], [0.7, 7.46, 15.25], [1.04, 11.19, 15.25], [4.32, 13.29, 15.25], [3.98, 9.56, 15.25], [4.41, 11.53, 15.92], [5.87, 9.25, 16.16], [2.86, 13.94, 16.24], [5.6, 13.94, 16.82], [3.14, 9.25, 16.91], [1.67, 11.53, 17.15], [3.78, 11.19, 17.81], [3.43, 7.46, 17.81], [1.24, 9.56, 17.81], [1.59, 13.29, 17.81], [1.33, 7.8, 18.47], [3.48, 12.97, 18.71], [5.25, 10.21, 18.8], [2.52, 10.21, 19.38], [6.22, 12.97, 19.46], [4.06, 7.8, 19.7], [0.7, 7.46, 20.37], [1.04, 11.19, 20.37], [4.32, 13.29, 20.37], [3.98, 9.56, 20.37], [4.41, 11.53, 21.03], [5.87, 9.25, 21.2], [2.85, 13.92, 21.38], [5.58, 13.93, 21.98], [3.12, 9.29, 22.01], [1.67, 11.54, 22.31], [3.73, 11.2, 22.93], [3.45, 7.52, 22.83], [1.16, 9.59, 22.88], [1.61, 13.32, 22.97], [1.39, 7.82, 23.52], [3.41, 13.15, 23.96], [5.12, 10.09, 23.83], [2.25, 10.2, 24.56], [6.17, 13.01, 24.68], [4.12, 7.73, 24.66], [6.1, 7.76, 25.26], [6.17, 11.02, 25.31], [4.44, 13.3, 25.62], [3.68, 9.46, 25.51], [4.26, 11.36, 25.91], [5.48, 9.24, 26.55], [2.91, 14.25, 26.77], [1.47, 13.35, 39.33], [4.19, 13.21, 39.43], [5.43, 10.85, 39.38], [2.61, 10.77, 39.38], [4.45, 14.75, 37.11], [1.71, 14.76, 37.07], [2.84, 12.24, 37.12], [5.57, 12.28, 37.1], [1.44, 11.21, 34.83], [4.17, 11.21, 34.82], [5.78, 13.68, 34.84], [3.04, 13.7, 34.82], [4.3, 12.62, 32.54], [1.56, 12.62, 32.54], [1.79, 0.19, 32.55], [4.52, 0.21, 32.54], [1.74, 14.05, 30.27], [4.49, 14.09, 30.26], [5.65, 11.55, 30.31], [2.92, 11.56, 30.36], [4.38, 10.64, 27.87], [1.68, 10.67, 28.07], [3.08, 13.0, 28.17], [5.83, 13.03, 28.14], [0.55, 3.41, 39.33], [3.27, 3.27, 39.43], [4.5, 0.9, 39.38], [1.69, 0.83, 39.38], [3.53, 4.81, 37.11], [0.79, 4.82, 37.07], [1.92, 2.3, 37.12], [4.65, 2.34, 37.1], [0.51, 1.27, 34.83], [3.25, 1.27, 34.82], [4.85, 3.74, 34.84], [2.11, 3.76, 34.82], [3.38, 2.68, 32.54], [0.64, 2.68, 32.54], [2.25, 5.16, 32.55], [4.98, 5.18, 32.54], [0.84, 4.09, 30.13], [3.58, 4.11, 30.26], [4.67, 1.61, 30.25], [1.92, 1.61, 30.3], [3.39, 0.49, 27.62], [0.72, 0.55, 27.99], [2.29, 2.94, 28.13], [5.06, 3.14, 27.9], [1.01, 8.38, 39.33], [3.73, 8.24, 39.43], [4.97, 5.87, 39.38], [2.15, 5.8, 39.38], [3.99, 9.78, 37.11], [1.25, 9.79, 37.07], [2.38, 7.27, 37.12], [5.11, 7.31, 37.1], [0.97, 6.24, 34.83], [3.71, 6.24, 34.82], [5.31, 8.71, 34.84], [2.57, 8.73, 34.82], [3.84, 7.65, 32.54], [1.1, 7.65, 32.54], [2.71, 10.13, 32.55], [5.44, 10.15, 32.54], [1.3, 9.08, 30.25], [4.05, 9.08, 30.2], [5.19, 6.6, 30.3], [2.45, 6.64, 30.22], [3.8, 5.49, 28.01], [1.11, 5.73, 27.94], [2.71, 8.14, 27.92], [5.39, 8.06, 27.96]], "largest_force_eV_per_A": 0.056}, "run_times": ["structure search with the learned potential PET-MAD and D3 (232 atoms): 708 s on 16 vCPUs (AMD EPYC).", "r²SCAN+rVV10 potentials and edges of a bulk crystal in our DFT code (10 atoms): 6 s on 16 vCPUs (AMD EPYC).", "HSE06 band edges of a bulk crystal in our DFT code (10 atoms): 9 s on 16 vCPUs (AMD EPYC).", "r²SCAN+rVV10 relaxation of a slab in our DFT code, 5 runs (72 to 232 atoms): 96 to 1,601 s each on 16 vCPUs (AMD EPYC).", "r²SCAN+rVV10 single point of a slab in our DFT code, 5 runs (72 to 232 atoms): 113 to 349 s each on 16 vCPUs (AMD EPYC, Intel Xeon)."]}